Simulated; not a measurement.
{"series": "Interstitials at the 1/2⟨110⟩ edge dislocation in Ir", "what_changes": "the defect", "about": "These values are gathered from the members' own records, and the series may have further members that aren't given here. A pair of members is compared in the methods that have both. The methods disagree on it if two put it in opposite orders, each by more than any stated margin, and it's otherwise too close to tell if one is within that margin. Signs are counted likewise. A percentage is null where the mean size is within the margin. Agreement between methods doesn't show that they're right.", "quantities": [{"quantity": "the binding energy at the best place found, in eV (positive for attraction)", "methods_and_checks": ["Plane-wave PAW DFT, on periodic arrays of dislocations 1 to 4 nm apart. PBEsol relaxed the structures, or RPBE those of Fe, Co and Ni, and the other methods are single points. This kind of calculation narrowly missed its check against measurements. r²SCAN gave 9 of 13 bindings within a factor of 1.5 (median error 18%), while H in Al, N in Fe, O in Ta and Ag in Al were 36 to 70% too weak. Differences between like cases had 13 of 16 signs right, but a median error of 53%, where 50% was allowed. That covers only the hosts Al, Fe, Ni, Cu, Ag, Ta and W."], "members": [{"member": "H"}, {"member": "He"}, {"member": "B"}, {"member": "C"}, {"member": "N", "note": "Its record lists doubts.", "PBEsol": 2.0}, {"member": "O"}, {"member": "F"}, {"member": "S"}, {"member": "Cl"}, {"member": "Ir", "note": "Its record lists doubts."}]}]}